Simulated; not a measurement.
{"what": "One Ar atom of 25 eV hits bare MgO(100), along the normal, as an ion from a plasma would", "aimed_at": "point 2 of an evenly scattered sequence", "series": "Other records change one of the energy, the projectile, the angle, the aim and the surface.", "method": "Born–Oppenheimer dynamics on r²SCAN forces from plane-wave PAW DFT in VASP, at a cutoff of 400 eV, with the PAW files Mg_pv, O_GW_new and Ar_GW, the Γ point, Gaussian smearing of 0.08 eV and no dipole correction. Our script moved the atoms by velocity Verlet, with a varying time step. The slab was relaxed in r²SCAN, to forces of 0.03 eV/Å, and starts at rest, with no thermal or zero-point motion. The Ar arrives as a neutral atom with 25 eV far from the surface, and stands for an ion that has been neutralised on its way in. The atoms at the slab's back are on weak springs, with friction and a mass of at least 16 daltons, so that they take up the shock as a deep solid would. Atoms over 4.7 Å to the side of the first contact have a weaker friction, which takes up what would have spread sideways, unless the projectile has touched them or they're off their sites. Spin-polarised states are tried as atoms come loose. They're also tried every 70 steps while a bond is broken. If a trial's state is lower, and the atom or group that gains the moment is loose, that gets the difference back as motion, having been pulled back by too high a state. Otherwise the difference is lost. Whatever comes clear of the slab is taken out of the cell, and its energy is corrected for the rest of its way by calculating it and the slab apart. The run ends 60 fs after the last atom had 1 eV or was on its way out, or at a limit of time or steps. It goes on for up to 510 fs after the hardest collision while a halogen, or a projectile heavier than He, is driven in and most of the energy is potential, since it may then rebound. If a bond has changed, an atom other than H is over 2 Å from its place, or the slab has gained or lost an atom, it's then relaxed with its back held, which is a sudden quench.", "surface": "The slab was cut from the bulk crystal, with 3 planes, of which the lowest is held. Its back is bare and relaxed. For this impact it was thickened by 6.2 Å of its crystal. The cell is Mg₉₆O₉₆, over 141 Å², and 10.5 Å thick. Here only 32 atoms count as its back, and the rest are free.", "known_errors": "This is one trajectory, and no yield or mean. The first collision changes smoothly with the aim and the energy, but what leaves and what damage stays can change wholly with a shift of a few tenths of an Å, as a real surface's vibrations would bring. The surface is undamaged, where one under a plasma is soon disordered. The electrons stay in their ground state, so an ion's neutralisation energy and any heating of the electrons are left out. Along the part of its path that lies no more than 1 Å outside the slab, Lindhard and Scharff's formula puts the projectile's loss to them at 0.3 eV (1% of its energy), which is only a rough guide for so slow an atom, and ignores the slab's gap, which should lessen it. The usual cells' sizes and frictions were tested with the learned potential NEP89 and a ZBL repulsion, on 780 impacts of Ar at 25 to 75 eV on 13 surfaces, against cells of about 800 to 1,500 atoms, which for the amorphous ones were wider but no deeper. The projectile's fate was the same in 97%, and the energy that it kept differed by a mean 0.4% of the impact's. Where either cell lost an atom off its top, both lost as many in about 70%. The counts of broken bonds differed by 28% of their mean. This sort of impact hasn't been checked against measurements.", "doubts": ["Some of these results are doubtful; see the notes after them."], "depths": "Depths count down from the host's top, which is the highest atom of its own elements in the slab at rest, outside any loose molecule, and are negative above that. Bonds are judged by distance.", "first_atoms_near_the_line_of_flight_in_r²SCAN": [{"atom": "O", "depth_Å": 0.0, "off_the_line_by_Å": 0.62, "bonded_to": "5 Mg", "its_shortest_bond_Å": 2.08, "Bader_charge_e": -1.73}, {"atom": "Mg", "depth_Å": 0.04, "off_the_line_by_Å": 1.48, "bonded_to": "5 O", "its_shortest_bond_Å": 2.06, "Bader_charge_e": 1.73}, {"atom": "Mg", "depth_Å": 2.1, "off_the_line_by_Å": 0.62, "bonded_to": "6 O", "its_shortest_bond_Å": 2.09, "Bader_charge_e": 1.73}, {"atom": "O", "depth_Å": 2.11, "off_the_line_by_Å": 1.47, "bonded_to": "6 Mg", "its_shortest_bond_Å": 2.06, "Bader_charge_e": -1.73}], "outcome_in_r²SCAN": "The Ar is reflected, and keeps 6.24 eV (25.0% of its energy). Nothing else leaves within 233 fs. No bond is left broken or new.", "the_trajectory_in_r²SCAN": {"fs": 233, "steps": 100, "the_projectile's_greatest_depth_Å": -0.29, "its_closest_approaches_Å": {"Mg": 1.79, "O": 1.69}, "what_came_clear": [{"what": "Ar", "through": "the top", "clear_after_fs": 175, "kinetic_energy_far_away_eV": 6.24, "degrees_from_the_normal": 5, "turned_by_degrees": 175, "cost_of_the_rest_of_its_way_when_taken_out_eV": 0.02}], "greatest_kinetic_energy_of_one_of_the_slab's_atoms_eV": {"Mg": {"in_the_trajectory": 3.41, "from_a_head-on_collision_of_two_free_atoms": 23.52}, "O": {"in_the_trajectory": 6.14, "from_a_head-on_collision_of_two_free_atoms": 20.42}}, "where_the_energy_is_at_the_end_eV": {"the_motion_of_all_that_left": 6.25, "the_motion_of_all_that_stayed": 6.41, "potential_energy": 7.9, "taken_up_by_friction": 5.11, "lost_by_the_total's_error": -0.66}, "some_steps": {"columns": ["fs", "the projectile's depth, Å", "its kinetic energy, eV", "its nearest atom, Å", "the slab's kinetic energy, eV", "the potential energy, eV"], "rows": [[1.2, -3.77, 25.04, "O 3.82", 0.0, -0.03], [7.1, -3.12, 25.02, "O 3.18", 0.0, -0.01], [13.0, -2.47, 24.62, "O 2.55", 0.01, 0.4], [19.1, -1.82, 21.69, "O 1.97", 0.2, 3.14], [26.1, -1.19, 11.48, "O 1.69", 4.13, 9.47], [42.1, -0.52, 1.03, "Mg 2.09", 9.35, 14.8], [84.4, -0.49, 0.68, "Mg 2.16", 5.77, 18.53], [122.9, -1.75, 4.45, "O 2.52", 9.83, 9.77], [136.2, -2.41, 5.56, "O 2.64", 9.9, 8.09], [148.5, -3.06, 6.1, "O 2.88", 8.91, 8.06], [172.2, -4.35, 6.27, "O 3.75", 7.64, 8.43], [214.6, null, null, null, 6.86, 7.9]]}}, "the_hardest_collision": {"about": "The step with the greatest force on the projectile, before anything had left. Its potential energy counts from the slab at rest and the projectile far away, and is a single point in each method on r²SCAN's structures.", "fs": 26.1, "depth_Å": -1.19, "nearest_atom": "O", "distance_Å": 1.69, "r²SCAN_force_eV_per_Å": 22.0, "the_projectile's_kinetic_energy_eV": 11.48, "potential_energy_eV": {"r²SCAN": 9.47, "r²SCAN+rVV10": 9.3, "PBEsol": 8.97, "RPBE": 10.05}, "the_methods'_spread": "1.08 eV, which is 4% of the impact's energy"}, "starting_structure": {"about": "36 atoms at and beneath the first contact, relaxed in r²SCAN. All places are in Cartesian Å, with x and y from the aim, and z from the host's top. The line of flight crosses x = y = 0 at z = 2.00.", "cell": [[11.866, 0.0, 0.0], [0.0, 11.866, 0.0], [0.0, 0.0, 24.5]], "r²SCAN_gap_on_these_k-points_eV": 4.3, "atoms": ["O 0.42 -0.46 0.00", "O 0.42 2.51 0.00", "O -2.54 -0.46 0.00", "O 3.39 -0.46 0.00", "O 0.42 -3.43 0.00", "O -2.54 2.51 0.00", "O 3.39 2.51 0.00", "O -2.54 -3.43 0.00", "O 3.39 -3.43 0.00", "Mg -1.07 1.02 -0.04", "Mg 1.89 1.01 -0.04", "Mg -1.07 -1.95 -0.04", "Mg 1.89 -1.95 -0.04", "Mg -1.07 3.98 -0.04", "Mg -4.04 1.02 -0.04", "Mg 1.89 3.98 -0.04", "Mg -4.04 -1.95 -0.04", "Mg 0.41 -0.47 -2.10", "Mg 0.41 2.50 -2.10", "Mg -2.55 -0.47 -2.10", "Mg 3.38 -0.47 -2.10", "Mg 0.41 -3.43 -2.10", "Mg -2.55 2.50 -2.10", "Mg 3.38 2.50 -2.10", "Mg -2.55 -3.43 -2.10", "O -1.07 1.02 -2.11", "O 1.90 1.02 -2.11", "O -1.07 -1.95 -2.11", "O 1.90 -1.95 -2.11", "O -1.07 3.99 -2.11", "O -4.03 1.02 -2.11", "O 1.90 3.99 -2.11", "O 0.42 -0.46 -4.19", "Mg -1.07 1.02 -4.20", "Mg 1.90 1.02 -4.20", "Mg -1.07 -1.95 -4.20"]}, "notes_on_the_results": {"doubts": ["The total energy rose by up to 0.66 eV (3% of the impact's energy)."]}, "run_times": ["r²SCAN relaxation in VASP (192 atoms): 1,976 s on 32 vCPUs (AMD EPYC).", "single points of a free atom or molecule in VASP, in several spin states (r²SCAN) (1 atoms): 32 s on 16 vCPUs (AMD EPYC).", "a leg of a r²SCAN trajectory in VASP, 3 runs (193 atoms): 933 to 7,368 s each on 32 vCPUs (AMD EPYC, Intel Xeon).", "single points in VASP (r²SCAN, r²SCAN+rVV10, PBEsol, RPBE), 2 runs (192 to 193 atoms): 482 to 692 s each on 32 vCPUs (AMD EPYC, Intel Xeon).", "single points of a free atom or molecule in VASP, in several spin states (r²SCAN, r²SCAN+rVV10, PBEsol, RPBE) (1 atoms): 54 s on 16 vCPUs (AMD EPYC).", "r²SCAN single point in VASP, with Bader's charges by critic2 (192 atoms): 339 s on 32 vCPUs (AMD EPYC)."]}